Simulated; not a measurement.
{"material": "Fm-3m Fe₃Si(111) on C2/c Y₂SiO₅(10-1)", "family": "metals on semiconductors and insulators", "design": {"substrate": "Y2SiO5", "film": "Fe3Si", "fit": 1}, "method": "One abrupt interface between two stoichiometric slabs in vacuum, at 0 K, with the film strained to the substrate. Indices are on the axes of each space group's standard setting. Each crystal was relaxed beforehand in r²SCAN+rVV10 in VASP. The learned potential PET-MAD ranked its faces and endings, and with D3 chose the arrangement, and but for magnetic metals and some other magnets set the film's thinning and inner displacements and each slab's far face, which DFT holds as they are. r²SCAN+rVV10 in our DFT code (PAW, 480 eV, dipole correction) relaxed up to 6 Å on each side of the interface, and the same atoms of each slab alone, for up to three pairs of endings. The values are those of the pair with the highest work of separation less the cost of its two cuts, which is the potential's less what the bare slabs gain in DFT. Band edges are those of the unstrained bulk crystals in HSE06, plus any spin–orbit shift from r²SCAN in VASP, lined up by the atoms' potentials in each slab's middle, and followed to the interface along any field there.", "check_against_measurements": {"summary": "The barriers were compared with published measurements on 249 pairs, whatever face was measured and with a pair's two barriers related by its measured gap, and were 0.45 eV off for electrons and 0.53 for holes (root mean square), with the largest misses on wide gaps. Their differences between two substrates under one metal beat predicting none, though for electrons only narrowly without the gaps of over 5 eV, but those between two metals on one substrate didn't: they were 0.44 eV off against 0.38, though 70% of those measured at 0.2 eV or more had the right sign. The works were compared with those of 62 pairs, mostly from liquid drops on ceramics or glass and then raised by 28% (the median by which the solid metals' calculated surface energies exceed their liquids' measured surface tensions), and were 0.76 J/m² too high on average, most of all on nitrides, SiC and diamond, and their differences were worse than predicting none (1.04 against 0.54 J/m²). The dipole is unchecked. Where two metals' barriers were calculated to differ by 0.65 eV or more, the measured difference was typically a third of that, so a ranking of metals is the calculation's, and may not hold in real contacts. The 25 electron barriers that were calculated at 0.6 eV or less, with 1.5 eV or more for holes, were 0.5 eV too low on average. About a fifth of the library was added after this comparison: most of its magnets, ordered alloys and semimetals, every crystal of over 24 atoms, and those with Pr, Nd or a noble gas. Eleven electron barriers with those metals, seven of them Cr's, were then 0.77 eV off, or 0.43 without Cr on BN, which was 2.2 eV too low. Three more were stopped unfinished.", "properties": {"electron barrier": {"bar": "missed, with an error in a change of substrate of 0.63 eV, against a bar of 0.40 and 1.31 for predicting no change", "least_change_taken_as_resolved": "0.65 eV"}, "hole barrier": {"bar": "missed, with an error in a change of substrate of 0.80 eV, against a bar of 0.40 and 1.71 for predicting no change", "least_change_taken_as_resolved": "0.8 eV"}}, "failed": {"a barrier's change between two metals on one substrate": "an error of 0.44 eV, against a bar of 0.40 and 0.38 for predicting no change", "work of separation": "an error in a change of 1.04 J/m², against a bar of 0.45 and 0.54 for predicting no change"}}, "known_limit": "Against measurements of liquid metals on crystals with a gap, this method's works of separation did worse than predicting no change. They are those of ideal, clean faces, and can be many times the measured ones, above all on diamond, SiC and nitrides. Our DFT code often warns that a k-mesh, which is shifted off Γ, lacks the crystal's symmetry. For 107 bulk crystals with that warning, the HSE06 gaps were within 0.1 eV of VASP's. Its effect on the slabs is untested.", "warnings": ["r²SCAN often makes a magnetic metal's moments too large, as it may Fe₃Si's.", "Only those faces of Y₂SiO₅ that have small cells were tried, so it may have one of lower energy.", "Nothing tests how far the two crystals would react in time, or whether this interface could be grown. Other faces, endings or oxygen contents can give very different values."], "caution": "Some of these results are doubtful; see the notes after them.", "substrate": {"formula": "Y2SiO5", "space_group": "C2/c", "lattice_lengths_A": [14.412, 6.704, 10.377], "face": "(10-1)", "cells_in_the_ending": 1, "outer_planes_before_relaxing": "O₄, Y₂ at 0.4 Å, Si₂O₂ at 1.0 Å, Y₂O₂ at 1.7 Å", "on_the_relaxed_bare_face": "each element's outermost atom lies at a depth of 0.0 Å for O, 0.7 Å for Y and 0.8 Å for Si", "hse06_gap_eV": 6.56, "r2scan_rvv10_gap_without_spin_orbit_coupling_eV": 5.42, "spin_orbit_coupling_included": true, "bare_ionisation_energy_eV": 8.19, "bare_electron_affinity_eV": 1.63}, "film": {"formula": "Fe3Si", "space_group": "Fm-3m", "lattice_lengths_A": [5.609, 5.609, 5.609], "face": "(111)", "cells_in_the_ending": 1, "outer_planes_before_relaxing": "Fe, Fe at 0.8 Å, Fe at 1.6 Å, Si at 2.4 Å", "on_the_relaxed_bare_face": "each element's outermost atom lies at a depth of 0.0 Å for Fe and 2.4 Å for Si", "note": "The lattice lengths are the unstrained crystal's, and the bare levels the strained film's.", "bare_work_function_eV": 3.85}, "fit": "6 cells of Fe₃Si(111) on 1 of Y₂SiO₅(10-1), with [1-21] along [010], in 83.7 Å² and 224 atoms; the film is strained by +5.0% and −2.4% in the plane and −1.4% along its normal", "values": {"electron_barrier_eV": 2.3, "hole_barrier_eV": 4.26, "work_of_separation_J_per_m2": 1.49, "shortest_distance_across_A": 1.88, "interface_dipole_eV": -0.08}, "standard_errors": {}, "definitions": {"electron_barrier_eV": "The substrate's conduction edge less the Fermi level.", "hole_barrier_eV": "The Fermi level less the substrate's valence edge.", "work_of_separation_J_per_m2": "The energy to part the interface into two relaxed slabs, with the film still strained.", "shortest_distance_across_A": "The shortest distance between an atom of the substrate and one of the film.", "interface_dipole_eV": "How far joining raises the film's levels against the substrate's, from where a common vacuum level puts them."}, "search": ["the learned potential PET-MAD, with D3's dispersion, relaxed 48 placings of 6 pairs of endings, and has a work of separation of 1.98 J/m² for this one", "Y₂SiO₅ ends, before relaxing and in one cell of its face, in O₄, Y₂ at 0.4 Å, Si₂O₂ at 1.0 Å, Y₂O₂ at 1.7 Å", "Fe₃Si ends, before relaxing and in one cell of its face, in Fe, Fe at 0.8 Å, Fe at 1.6 Å, Si at 2.4 Å", "the potential has no spin, and was given Cr in place of Fe", "in the search, magnetic Fe₃Si kept its bulk's structure throughout"], "other_endings": ["in the same DFT with Y₂SiO₅ ending in O₂, Y₂O₂ at 0.4 Å, Si₂O₂ at 1.2 Å, Y₂O₂ at 1.8 Å, which ranks 0.18 J/m² behind: electron barrier 2.22 eV, hole barrier 4.34 eV, dipole +1.01 eV and work of separation 1.44 J/m², with a bare ionisation energy of 7.17 eV for Y₂SiO₅ and Fe–O nearest across (its joined cell's furthest atom, of Y, moved 1.04 Å)", "in the same DFT with Fe₃Si ending in Fe, Fe at 0.8 Å, Si at 1.6 Å, Fe at 2.4 Å, which ranks 0.19 J/m² behind: electron barrier 2.15 eV, hole barrier 4.41 eV, dipole +0.54 eV and work of separation 1.52 J/m², with a bare work function of 4.32 eV for Fe₃Si and Fe–O nearest across (its joined cell's furthest atom, of O, moved 1.35 Å; less sure, for a rearranged joined cell and the start of a reaction or of mixing)"], "bonding": "shortest distance across 1.88 Å (Fe–O, the film's atom first); contacts within 1.17 times their covalent radii and 0.7 Å of both atoms' shortest: Fe–O 8.4 per nm² at 1.88–2.15 Å, Fe–Si 1.2 per nm² at 2.36 Å, Fe–Y 6.0 per nm² at 2.91–3.65 Å", "magnetism": ["bulk Fe₃Si is ferromagnetic, with 2.1 to 2.6 µB on Fe and 6.5 µB for each formula unit, which came lowest from 10 collinear starts in VASP's r²SCAN before it was relaxed, by 89 meV for each magnetic atom; longer and non-collinear orders weren't tried, and the real crystal's may differ", "in our DFT code's spheres, which differ from VASP's, its magnetic atoms nearest the interface have 2.3 to 2.9 µB on Fe, against 2.7 to 3.1 µB on Fe at the bare face; inside the slab they have 2.1 µB on Fe", "with spins started as in the bulk, the joined cell has 168.2 µB, and its parts 169.5"], "moments_of_the_structures_atoms_bohr_magnetons": [0.0, 0.0, 0.0, 0.0, 0.0, 0.0, 0.0, 0.0, -0.0, 0.0, -0.0, -0.0, -0.0, 0.0, 0.0, 0.0, 0.0, 0.0, 0.0, -0.0, 0.0, -0.0, -0.0, -0.0, 0.0, 0.0, -0.0, -0.0, 0.0, 0.0, -0.0, -0.0, -0.0, 0.0, 0.0, 0.0, -0.0, -0.0, 0.0, 0.0, 0.0, 0.0, -0.0, 0.0, 0.0, 0.0, 0.0, 0.0, 0.0, 0.0, 0.0, 0.0, 0.0, -0.0, 0.0, 0.0, 0.0, 0.0, -0.0, -0.0, 0.0, 0.0, 0.0, 0.0, 0.0, 0.0, 0.0, 0.0, -0.0, 0.0, 0.0, -0.0, 0.0, -0.0, -0.0, 0.0, 0.0, 0.0, 0.0, 0.0, 0.0, 0.0, -0.0, -0.0, 0.0, -0.0, -0.0, 0.0, -0.0, 0.0, -0.0, -0.0, 0.0, 0.0, 0.0, 0.0, 0.0, 0.0, 0.0, 0.0, -0.0, -0.0, 0.0, 0.0, 0.0, 0.0, 0.0, 0.0, -0.0, -0.0, -0.0, 0.0, -0.0, 0.0, 0.0, -0.01, -0.0, -0.01, 0.0, -0.01, 0.05, 0.07, -0.02, -0.03, 0.03, 0.06, 0.04, 0.03, -0.14, 2.39, 2.69, 2.2, -0.09, 2.17, 2.67, 2.07, -0.09, 2.3, 2.63, 2.41, -0.09, 2.47, 2.81, 2.77, -0.14, 2.39, 2.69, 2.21, -0.09, 2.14, 2.66, 2.1, -0.08, 2.13, 2.63, 2.08, -0.08, 2.53, 2.63, 2.88, -0.14, 2.39, 2.69, 2.2, -0.09, 2.16, 2.66, 2.08, -0.09, 2.09, 2.66, 2.35, -0.07, 2.59, 2.58, 2.66, -0.14, 2.39, 2.69, 2.2, -0.09, 2.15, 2.67, 2.11, -0.09, 2.35, 2.65, 2.19, -0.09, 2.44, 2.67, 2.31, -0.14, 2.38, 2.69, 2.2, -0.09, 2.15, 2.66, 2.12, -0.08, 2.27, 2.62, 2.05, -0.08, 2.45, 2.77, 2.73, -0.14, 2.38, 2.69, 2.19, -0.09, 2.15, 2.67, 2.11, -0.09, 2.28, 2.68, 2.41, -0.08, 2.58, 2.76, 2.59], "structure": {"cell_A": [[6.704, 0.0, 0.0], [0.0, 12.488, 0.0], [0.0, 0.0, 46.08]], "symbols": "O O O O Y Y O O Si Si Y Y O O O O O O O O Y Y Si Si O O Y Y O O O O O O O O Y Y O O Si Si Y Y O O O O O O O O Y Y Si Si O O Y Y O O O O O O O O Y Y O O Si Si Y Y O O O O O O O O Y Y Si Si O O Y Y O O O O O O O O Y Y O O Si Si Y Y O O O O O O O O Y Y Si Si O O Y Y O O O O Si Fe Fe Fe Si Fe Fe Fe Si Fe Fe Fe Si Fe Fe Fe Si Fe Fe Fe Si Fe Fe Fe Si Fe Fe Fe Si Fe Fe Fe Si Fe Fe Fe Si Fe Fe Fe Si Fe Fe Fe Si Fe Fe Fe Si Fe Fe Fe Si Fe Fe Fe Si Fe Fe Fe Si Fe Fe Fe Si Fe Fe Fe Si Fe Fe Fe Si Fe Fe Fe Si Fe Fe Fe Si Fe Fe Fe Si Fe Fe Fe Si Fe Fe Fe Si Fe Fe Fe", "substrate_atoms": 128, "positions_from_the_learned_potential_A": [[1.58, 6.9, 6.79], [1.78, 0.65, 6.78], [0.39, 9.42, 6.62], [2.98, 3.18, 6.65], [1.71, 4.81, 7.35], [1.65, 11.05, 7.34], [3.74, 10.59, 7.58], [6.33, 4.35, 7.58], [0.77, 8.1, 7.48], [2.59, 1.86, 7.5], [5.97, 2.32, 8.29], [4.08, 8.55, 8.29], [1.82, 8.75, 8.61], [1.52, 2.51, 8.61], [3.91, 1.32, 8.33], [6.14, 7.56, 8.31], [6.33, 0.09, 8.98], [3.73, 6.33, 8.98], [1.38, 5.3, 9.56], [1.97, 11.54, 9.56], [4.23, 11.78, 9.39], [5.83, 5.54, 9.38], [2.75, 5.92, 10.22], [0.6, 12.17, 10.21], [5.97, 3.35, 10.17], [4.09, 9.59, 10.17], [1.71, 9.34, 10.75], [1.65, 3.1, 10.75], [3.37, 4.61, 10.95], [6.68, 10.86, 10.95], [2.44, 7.16, 11.18], [0.92, 0.92, 11.19], [4.31, 12.09, 11.7], [5.74, 5.85, 11.7], [3.34, 2.12, 11.99], [0.01, 8.36, 11.99], [4.99, 9.9, 12.18], [5.06, 3.65, 12.18], [0.65, 3.32, 12.66], [2.7, 9.57, 12.66], [3.96, 0.81, 12.73], [6.09, 7.05, 12.73], [2.5, 7.41, 13.4], [0.85, 1.17, 13.4], [5.29, 1.43, 13.48], [4.77, 7.67, 13.48], [0.44, 6.56, 13.88], [2.91, 0.32, 13.88], [2.91, 5.28, 14.08], [0.44, 11.52, 14.08], [4.77, 10.41, 14.48], [5.29, 4.16, 14.48], [0.85, 4.43, 14.55], [2.5, 10.67, 14.55], [6.09, 11.03, 15.23], [3.96, 4.79, 15.23], [2.7, 8.52, 15.3], [0.65, 2.27, 15.3], [5.06, 1.94, 15.78], [4.99, 8.19, 15.78], [0.01, 9.72, 15.97], [3.34, 3.47, 15.97], [5.72, 12.25, 16.22], [4.33, 6.0, 16.22], [0.98, 4.72, 16.81], [2.37, 10.96, 16.81], [6.7, 7.25, 17.06], [3.36, 1.0, 17.06], [1.64, 2.53, 17.25], [1.71, 8.78, 17.25], [4.0, 8.45, 17.73], [6.06, 2.2, 17.73], [0.61, 5.93, 17.8], [2.74, 12.18, 17.8], [5.86, 0.05, 18.47], [4.2, 6.29, 18.47], [1.94, 6.56, 18.54], [1.41, 0.31, 18.54], [3.79, 11.69, 18.94], [6.27, 5.44, 18.94], [6.27, 10.4, 19.14], [3.79, 4.16, 19.14], [1.41, 3.05, 19.55], [1.94, 9.29, 19.55], [4.2, 9.55, 19.62], [5.86, 3.31, 19.62], [2.74, 3.67, 20.29], [0.61, 9.91, 20.29], [6.06, 1.16, 20.36], [4.0, 7.4, 20.36], [1.71, 7.07, 20.84], [1.64, 0.82, 20.84], [3.37, 2.36, 21.06], [6.7, 8.63, 21.06], [2.41, 4.86, 21.33], [0.97, 11.13, 21.3], [4.19, 9.75, 21.84], [5.9, 3.46, 21.88], [3.26, 12.33, 22.2], [6.63, 6.07, 21.69], [5.0, 7.59, 22.19], [5.12, 1.37, 22.35], [0.76, 1.14, 23.02], [2.55, 7.23, 22.97], [3.96, 10.99, 22.81], [6.23, 4.83, 22.62], [2.69, 5.05, 23.59], [0.96, 11.49, 23.55], [5.36, 11.6, 23.4], [4.85, 5.46, 23.28], [0.54, 4.71, 23.89], [3.04, 10.57, 24.13], [3.27, 3.25, 24.67], [0.44, 9.52, 24.26], [4.79, 8.1, 24.36], [5.22, 1.58, 24.63], [0.93, 1.94, 25.16], [2.49, 8.3, 24.88], [5.95, 8.91, 25.13], [4.46, 2.66, 25.66], [3.35, 6.08, 25.66], [0.19, 12.24, 25.7], [4.56, 12.08, 25.58], [5.59, 5.81, 25.38], [0.19, 7.61, 25.67], [2.75, 0.83, 25.94], [5.09, 9.86, 26.17], [5.87, 3.64, 25.79], [3.4, 5.81, 39.46], [4.52, 3.73, 38.66], [2.28, 3.73, 37.86], [3.4, 5.81, 37.06], [4.52, 3.73, 36.27], [2.28, 3.73, 35.47], [3.4, 5.81, 34.67], [4.52, 3.73, 33.87], [2.28, 3.73, 33.07], [3.4, 5.81, 32.28], [4.52, 3.73, 31.48], [2.28, 3.73, 30.68], [3.4, 5.81, 29.88], [4.52, 3.73, 29.08], [2.28, 3.73, 28.28], [3.4, 5.81, 27.49], [3.4, 9.97, 39.46], [4.52, 7.89, 38.66], [2.28, 7.89, 37.86], [3.4, 9.97, 37.06], [4.52, 7.89, 36.27], [2.28, 7.89, 35.47], [3.4, 9.97, 34.67], [4.52, 7.89, 33.87], [2.28, 7.89, 33.07], [3.4, 9.97, 32.28], [4.52, 7.89, 31.48], [2.28, 7.89, 30.68], [3.4, 9.97, 29.88], [4.52, 7.89, 29.08], [2.28, 7.89, 28.28], [3.4, 9.97, 27.49], [0.05, 7.89, 39.46], [1.17, 5.81, 38.66], [5.63, 5.81, 37.86], [0.05, 7.89, 37.06], [1.17, 5.81, 36.27], [5.63, 5.81, 35.47], [0.05, 7.89, 34.67], [1.17, 5.81, 33.87], [5.63, 5.81, 33.07], [0.05, 7.89, 32.28], [1.17, 5.81, 31.48], [5.63, 5.81, 30.68], [0.05, 7.89, 29.88], [1.17, 5.81, 29.08], [5.63, 5.81, 28.28], [0.05, 7.89, 27.49], [3.4, 1.65, 39.46], [4.52, 12.05, 38.66], [2.28, 12.05, 37.86], [3.4, 1.65, 37.06], [4.52, 12.05, 36.27], [2.28, 12.05, 35.47], [3.4, 1.65, 34.67], [4.52, 12.05, 33.87], [2.28, 12.05, 33.07], [3.4, 1.65, 32.28], [4.52, 12.05, 31.48], [2.28, 12.05, 30.68], [3.4, 1.65, 29.88], [4.52, 12.05, 29.08], [2.28, 12.05, 28.28], [3.4, 1.65, 27.49], [0.05, 12.05, 39.46], [1.17, 9.97, 38.66], [5.63, 9.97, 37.86], [0.05, 12.05, 37.06], [1.17, 9.97, 36.27], [5.63, 9.97, 35.47], [0.05, 12.05, 34.67], [1.17, 9.97, 33.87], [5.63, 9.97, 33.07], [0.05, 12.05, 32.28], [1.17, 9.97, 31.48], [5.63, 9.97, 30.68], [0.05, 12.05, 29.88], [1.17, 9.97, 29.08], [5.63, 9.97, 28.28], [0.05, 12.05, 27.49], [0.05, 3.73, 39.46], [1.17, 1.65, 38.66], [5.63, 1.65, 37.86], [0.05, 3.73, 37.06], [1.17, 1.65, 36.27], [5.63, 1.65, 35.47], [0.05, 3.73, 34.67], [1.17, 1.65, 33.87], [5.63, 1.65, 33.07], [0.05, 3.73, 32.28], [1.17, 1.65, 31.48], [5.63, 1.65, 30.68], [0.05, 3.73, 29.88], [1.17, 1.65, 29.08], [5.63, 1.65, 28.28], [0.05, 3.73, 27.49]], "relaxed_positions_A": [[1.58, 6.9, 6.79], [1.78, 0.65, 6.78], [0.39, 9.42, 6.62], [2.98, 3.18, 6.65], [1.71, 4.81, 7.35], [1.65, 11.05, 7.34], [3.74, 10.59, 7.58], [6.33, 4.35, 7.58], [0.77, 8.1, 7.48], [2.59, 1.86, 7.5], [5.97, 2.32, 8.29], [4.08, 8.55, 8.29], [1.82, 8.75, 8.61], [1.52, 2.51, 8.61], [3.91, 1.32, 8.33], [6.14, 7.56, 8.31], [6.33, 0.09, 8.98], [3.73, 6.33, 8.98], [1.38, 5.3, 9.56], [1.97, 11.54, 9.56], [4.23, 11.78, 9.39], [5.83, 5.54, 9.38], [2.75, 5.92, 10.22], [0.6, 12.17, 10.21], [5.97, 3.35, 10.17], [4.09, 9.59, 10.17], [1.71, 9.34, 10.75], [1.65, 3.1, 10.75], [3.37, 4.61, 10.95], [6.68, 10.86, 10.95], [2.44, 7.16, 11.18], [0.92, 0.92, 11.19], [4.31, 12.09, 11.7], [5.74, 5.85, 11.7], [3.34, 2.12, 11.99], [0.01, 8.36, 11.99], [4.99, 9.9, 12.18], [5.06, 3.65, 12.18], [0.65, 3.32, 12.66], [2.7, 9.57, 12.66], [3.96, 0.81, 12.73], [6.09, 7.05, 12.73], [2.5, 7.41, 13.4], [0.85, 1.17, 13.4], [5.29, 1.43, 13.48], [4.77, 7.67, 13.48], [0.44, 6.56, 13.88], [2.91, 0.32, 13.88], [2.91, 5.28, 14.08], [0.44, 11.52, 14.08], [4.77, 10.41, 14.48], [5.29, 4.16, 14.48], [0.85, 4.43, 14.55], [2.5, 10.67, 14.55], [6.09, 11.03, 15.23], [3.96, 4.79, 15.23], [2.7, 8.52, 15.3], [0.65, 2.27, 15.3], [5.06, 1.94, 15.78], [4.99, 8.19, 15.78], [0.01, 9.72, 15.97], [3.34, 3.47, 15.97], [5.72, 12.25, 16.22], [4.33, 6.0, 16.22], [0.98, 4.72, 16.81], [2.37, 10.96, 16.81], [6.7, 7.25, 17.06], [3.36, 1.0, 17.06], [1.64, 2.53, 17.25], [1.71, 8.78, 17.25], [4.0, 8.45, 17.73], [6.06, 2.2, 17.73], [0.61, 5.93, 17.8], [2.74, 12.18, 17.8], [5.86, 0.05, 18.47], [4.2, 6.29, 18.47], [1.94, 6.56, 18.54], [1.41, 0.31, 18.54], [3.79, 11.69, 18.94], [6.27, 5.44, 18.94], [6.27, 10.4, 19.14], [3.79, 4.16, 19.14], [1.41, 3.05, 19.55], [1.94, 9.29, 19.55], [4.2, 9.55, 19.62], [5.86, 3.31, 19.62], [2.74, 3.67, 20.29], [0.61, 9.91, 20.29], [6.06, 1.16, 20.36], [4.0, 7.4, 20.36], [1.71, 7.07, 20.84], [1.64, 0.82, 20.84], [3.36, 2.36, 21.05], [6.68, 8.6, 21.02], [2.41, 4.88, 21.3], [0.97, 11.13, 21.3], [4.21, 9.77, 21.84], [5.81, 3.51, 21.84], [3.26, 12.32, 22.19], [6.71, 6.09, 21.9], [5.0, 7.6, 22.23], [5.09, 1.36, 22.33], [0.73, 1.2, 22.91], [2.61, 7.32, 22.9], [3.99, 11.01, 22.82], [6.19, 4.79, 22.72], [2.61, 5.14, 23.58], [1.02, 11.59, 23.64], [5.39, 11.65, 23.37], [4.83, 5.45, 23.38], [0.51, 4.44, 23.93], [3.11, 10.59, 24.16], [3.03, 3.35, 24.71], [0.52, 9.52, 24.23], [4.85, 8.14, 24.42], [5.12, 1.7, 24.55], [0.88, 2.16, 24.95], [2.5, 8.34, 24.82], [6.06, 8.92, 25.17], [4.23, 2.64, 25.6], [3.14, 6.23, 25.51], [0.21, 12.45, 25.54], [4.64, 12.14, 25.57], [5.39, 5.94, 25.53], [0.23, 7.62, 25.76], [2.76, 0.94, 25.57], [5.31, 9.97, 26.17], [5.51, 3.74, 25.83], [3.76, 5.8, 39.51], [4.88, 3.72, 38.71], [2.64, 3.72, 37.91], [3.76, 5.8, 37.11], [4.88, 3.72, 36.31], [2.64, 3.72, 35.52], [3.76, 5.8, 34.72], [4.88, 3.72, 33.92], [2.64, 3.72, 33.12], [3.71, 5.81, 32.26], [4.72, 3.71, 31.5], [2.38, 3.72, 30.66], [3.45, 5.85, 29.83], [4.42, 3.7, 29.01], [2.15, 3.68, 28.23], [3.1, 5.89, 27.4], [3.76, 9.96, 39.51], [4.88, 7.88, 38.71], [2.64, 7.88, 37.91], [3.76, 9.96, 37.11], [4.88, 7.88, 36.31], [2.64, 7.88, 35.52], [3.76, 9.96, 34.72], [4.88, 7.88, 33.92], [2.64, 7.88, 33.12], [3.71, 9.97, 32.33], [4.8, 7.94, 31.52], [2.53, 7.9, 30.77], [3.63, 9.97, 29.96], [4.78, 7.95, 29.03], [2.5, 7.95, 28.45], [3.62, 9.87, 27.49], [0.41, 7.88, 39.51], [1.52, 5.8, 38.71], [5.99, 5.8, 37.91], [0.41, 7.88, 37.11], [1.52, 5.8, 36.31], [5.99, 5.8, 35.52], [0.41, 7.88, 34.72], [1.52, 5.8, 33.92], [5.99, 5.8, 33.12], [0.36, 7.89, 32.34], [1.39, 5.83, 31.5], [5.74, 5.82, 30.76], [0.27, 7.92, 30.01], [1.15, 5.8, 28.95], [5.5, 5.78, 28.43], [0.28, 7.69, 27.67], [3.76, 1.64, 39.51], [4.88, 12.05, 38.71], [2.64, 12.05, 37.91], [3.76, 1.64, 37.11], [4.88, 12.05, 36.31], [2.64, 12.05, 35.52], [3.76, 1.64, 34.72], [4.88, 12.05, 33.92], [2.64, 12.05, 33.12], [3.69, 1.63, 32.22], [4.77, 12.0, 31.49], [2.48, 12.03, 30.73], [3.4, 1.59, 29.76], [4.72, 12.0, 28.97], [2.49, 11.92, 28.39], [3.08, 1.53, 27.34], [0.41, 12.05, 39.51], [1.52, 9.96, 38.71], [5.99, 9.96, 37.91], [0.41, 12.05, 37.11], [1.52, 9.96, 36.31], [5.99, 9.96, 35.52], [0.41, 12.05, 34.72], [1.52, 9.96, 33.92], [5.99, 9.96, 33.12], [0.35, 12.04, 32.28], [1.44, 9.96, 31.52], [5.88, 9.98, 30.66], [0.24, 11.98, 29.85], [1.42, 9.94, 29.01], [5.91, 10.02, 28.24], [0.35, 12.24, 27.4], [0.41, 3.72, 39.51], [1.52, 1.64, 38.71], [5.99, 1.64, 37.91], [0.41, 3.72, 37.11], [1.52, 1.64, 36.31], [5.99, 1.64, 35.52], [0.41, 3.72, 34.72], [1.52, 1.64, 33.92], [5.99, 1.64, 33.12], [0.34, 3.72, 32.25], [1.36, 1.62, 31.47], [5.72, 1.6, 30.65], [0.05, 3.71, 29.87], [1.07, 1.59, 28.87], [5.43, 1.62, 28.19], [-0.3, 3.75, 27.52]], "largest_force_eV_per_A": 0.074}, "notes_on_the_results": {"warnings": ["The joined cell has rearranged, moving an atom of O in Y₂SiO₅ by 1.3 Å, and another search could end elsewhere.", "The crystals have begun to react or mix, and the values include that. These atoms have lost at least half of their shortest bonds to their own crystal, and are bonded to the other: 1 O of Y₂SiO₅ (from Si to Fe)."]}, "run_times": ["structure search with the learned potential PET-MAD and D3 (224 atoms): 848 s on 16 vCPUs (AMD EPYC).", "r²SCAN+rVV10 potentials and edges of a bulk crystal in our DFT code (32 atoms): 22 s on 16 vCPUs (Intel Xeon).", "HSE06 band edges of a bulk crystal in our DFT code (32 atoms): 7 s on 60 vCPUs (AMD EPYC).", "r²SCAN+rVV10 relaxation of a slab in our DFT code, 7 runs (224 atoms): 1,211 to 3,903 s each on 60 vCPUs (AMD EPYC, Intel Xeon).", "r²SCAN+rVV10 single point of a slab in our DFT code, 3 runs (224 atoms): 320 to 585 s each on 60 vCPUs (AMD EPYC, Intel Xeon).", "r²SCAN+rVV10 relaxation of a slab in our DFT code, 4 runs (96 to 128 atoms): 147 to 705 s each on 16 vCPUs (Intel Xeon).", "r²SCAN+rVV10 single point of a slab in our DFT code, 4 runs (96 to 128 atoms): 77 to 124 s each on 16 vCPUs (Intel Xeon)."]}